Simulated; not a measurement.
{"series": "Thermal ALD on tetragonal MoSi₂(110) with SiCl4 and then H2", "what_changes": "the metal's precursor", "about": "These values are gathered from the members' own records, and the series may have further members that aren't given here. A pair of members is compared in the methods that have both. The methods disagree on it if two put it in opposite orders, each by more than any stated margin, and it's otherwise too close to tell if one is within that margin. Signs are counted likewise. A percentage is null where the mean size is within the margin. Agreement between methods doesn't show that they're right.", "quantities": [{"quantity": "the lowest temperature at which the precursor by itself goes on depositing its metal, or a carbide, nitride, oxide or phosphide of it, in K", "methods_and_checks": ["Our own mean-field simulations of thermal ALD on one face of the film, every 25 °C from 50 to 650 °C, with rate constants from plane-wave DFT: rev-vdW-DF2's structures and vibrations, and each functional's single points. Doses are 10 Pa of the precursor for 2 s and 100 Pa of each co-reactant for 10 s. optB88-vdW is close kin to rev-vdW-DF2, and RPBE has no dispersion, which can give a molecule a false barrier to landing. The model has only the film's own surface and buries free carbon only where a quantity says so, so it can miss the decomposition that ends a real window. It assumes that by-products never return, so that an uphill cycle can run, that a dose of Si or B limits itself, and that just one layer of a compound film can react in a cycle, and mixes freely. It also assumes that H and a co-reactant's own species don't crowd the precursor's, though in DFT's layers they do. Many windows rest on that, so a note gives rev-vdW-DF2's value with shared crowding where it differs. Each cycle has its own list of steps, whose choice can change a carbon-bearing precursor's growth hundreds of times, and decide whether there is any. A full layer can jam, since a step's products need their whole size in it, which can give a false lack of growth. Growth can be very sensitive to those sizes: making one residue 7% smaller cut one cycle's a hundredfold, and giving fragments that differ only in H their own sizes, in place of one, moved some onsets by over 200 K, in several functionals alike. Growth counts as the film's where it's near its composition, the precursor doesn't go on depositing with its residues, and no one foreign solid stays favoured, with over one atom a nm² of its foreign elements on the face, through all the doses (in unlimited growth, the precursor's) of the last cycle, or of most of the last ones where they swing. One usually is after some dose, so a real film may be impure. Growth doesn't count as self-limited where a longer dose of the precursor, or of a co-reactant with Al or Zn, was found to raise the deposit steeply, to several layers. All four functionals put every checked deposition from a halide, a carbonyl or RuO4 too far uphill, by about half of its enthalpy's mean size, so a lack of growth, or etching, may be false even where they agree. This model missed our pass mark against published processes (70% of each outcome right, and temperatures within 50 K, better than guessing their median and 75% in order). So did an earlier version, whose cases guided its changes. It ran at its own doses, on flat faces, and is fitted to no case, but wasn't built blind to any. Growth counted, self-limited or not, at any temperature that the paper tried, unless one foreign solid stayed favoured. The figures are rev-vdW-DF2's. Its new cases are too few for a pass. Of 6 processes that grew the metal, it grew it in 3, but all of those are just old cases with one more dose. In 6 that grew an oxide or a nitride, it grew no metal, but nothing else either. For 7 precursors, its temperatures of decomposition were a mean 219 K from the published ones (42% of the absolute temperature; +162 K with its sign), or 120 K (23%; +40 K) if their carbon can become graphite, against 85 K for guessing their median. Many of the published ones are only upper bounds, and one is disputed. On the old cases, which are no test of the changes, it grew the metal in 19 of the 24 that did (RPBE in 4, and rev-vdW-DF2 in 2 if every adsorbate crowds every other), and wrongly in 3 of the 11 that didn't. It was off by 78 K (16%; +58 K) in 18 lowest reported temperatures of growth, against 47 K for guessing, and by 267 K (50%; +255 K) in 8 of decomposition, or 126 K (24%; +37 K) with graphite, against 86 K. Temperatures outside 50 to 650 °C count as those ends, and without graphite 9 of the 15 precursors didn't decompose below 650 °C. Most of the processes that grew the metal burn the ligands of Ru, Rh or Ir, and none confirms the model's growth from a chloride, or of a silicide or an aluminide. The model also missed our pass mark on published processes for Co, Cu, Ni, Pt, W and four nitrides, with no silicide or aluminide among them. They were listed beforehand, but the model was then changed after runs on closely related cycles, and a few weren't calculated. In rev-vdW-DF2 it grew the metal in 13 of 15 that did (7 if every adsorbate crowds every other, and 4 in RPBE), though two of those were only a Cu precursor's own decomposition. The count stayed at 13 until more of nitrogen's steps were added, which made it 14, but that came after these results had been seen, so the gain is no test. It grew the metal in just 2 of 12 more that had been set aside as poorer tests. It grew a conducting nitride in 2 of 10 that did, and only from 450 °C. Of 28 that gave an oxide, another nitride or nothing, it wrongly grew the conductor in 11 (4 with that crowding), and nothing in 14. With O₂ or O₃ as the only co-reactant, all 12 processes of Co, Cu, Ni and W really gave oxides, but it gave the metal in 7. It was off by a mean 122 K (23% of the absolute temperature; +89 K with its sign) in 11 lowest reported temperatures of growth, most of all on the nitrides, against 79 K for guessing their median. In 11 temperatures of decomposition, many only bounds and none on Cu or Ni, it was off by 264 K (51%; +264 K), or 135 K (26%; +84 K) with graphite, against 66 K. Those figures count as 650 °C the 2 that didn't grow below that, and the 7 that didn't decompose (1 with graphite)."], "members": [{"member": "Mo((CH3)3CN)2(N(CH3)2)2", "note": "No temperature can be given in rev-vdW-DF2, r²SCAN+rVV10 and RPBE. With shared crowding, 923 K. Any metal from the precursor by itself grows at this compound face's rates, though it would soon cover the face, so such growth may be false. The precursor's carbon has no sink in the model's main runs, so any that stays shuts the face, and limits the growth by assumption. A lack of deposition by the precursor alone, or a window's upper end, is therefore no sign that it's stable. In the other limit, if its carbon can also become graphite with no barrier, which may be too easy, the precursor alone first goes on depositing at 400 °C in rev-vdW-DF2. Only bare C atoms and chains become graphite, so any other fragments can jam the face, and delay that by over 100 K. Near or below the simulated amounts of N*, DFT's layers rebuild the face or react, so their saturation is unsure, and a real face may go on reacting.", "optB88-vdW": 898.0}, {"member": "Mo(C6H6)2", "note": "No temperature can be given in rev-vdW-DF2, r²SCAN+rVV10, optB88-vdW and RPBE. The precursor's carbon has no sink in the model's main runs, so any that stays shuts the face, and limits the growth by assumption. A lack of deposition by the precursor alone, or a window's upper end, is therefore no sign that it's stable. In the other limit, if its carbon can also become graphite with no barrier, which may be too easy, the precursor alone first goes on depositing at 475 °C in rev-vdW-DF2. Only bare C atoms and chains become graphite, so any other fragments can jam the face, and delay that by over 100 K."}, {"member": "Mo(CO)6", "note": "No temperature can be given in RPBE. Any metal from the precursor by itself grows at this compound face's rates, though it would soon cover the face, so such growth may be false. The precursor's carbon has no sink in the model's main runs, so any that stays shuts the face, and limits the growth by assumption. A lack of deposition by the precursor alone, or a window's upper end, is therefore no sign that it's stable. In the other limit, if its carbon can also become graphite with no barrier, which may be too easy, the precursor alone first goes on depositing at 225 °C in rev-vdW-DF2. Only bare C atoms and chains become graphite, so any other fragments can jam the face, and delay that by over 100 K.", "rev-vdW-DF2": 498.0, "r²SCAN+rVV10": 523.0, "optB88-vdW": 498.0}, {"member": "Mo(N(CH3)2)4", "note": "No temperature can be given in RPBE. Any metal from the precursor by itself grows at this compound face's rates, though it would soon cover the face, so such growth may be false. The precursor's carbon has no sink in the model's main runs, so any that stays shuts the face, and limits the growth by assumption. A lack of deposition by the precursor alone, or a window's upper end, is therefore no sign that it's stable. In the other limit, if its carbon can also become graphite with no barrier, which may be too easy, the precursor alone first goes on depositing at 225 °C in rev-vdW-DF2. Only bare C atoms and chains become graphite, so any other fragments can jam the face, and delay that by over 100 K.", "rev-vdW-DF2": 498.0, "r²SCAN+rVV10": 523.0, "optB88-vdW": 473.0}, {"member": "Mo(PF3)6", "note": "None up to 923 K in rev-vdW-DF2, r²SCAN+rVV10, optB88-vdW and RPBE."}, {"member": "MoBr4", "note": "None up to 923 K in r²SCAN+rVV10. Any metal from the precursor by itself grows at this compound face's rates, though it would soon cover the face, so such growth may be false. MoBr3 leaves as fast as its vapour pressure in the model allows at 400 °C in r²SCAN+rVV10. That rate is an upper bound, and the pressure can be several powers of ten off, so any etching, onset or end of growth there is unsure.", "rev-vdW-DF2": 798.0, "optB88-vdW": 798.0, "RPBE": 648.0}, {"member": "MoCl4", "note": "None up to 923 K in rev-vdW-DF2, r²SCAN+rVV10, optB88-vdW and RPBE."}, {"member": "MoCl5", "note": "None up to 923 K in rev-vdW-DF2, r²SCAN+rVV10, optB88-vdW and RPBE."}, {"member": "MoF5", "note": "None up to 923 K in r²SCAN+rVV10 and RPBE. Any metal from the precursor by itself grows at this compound face's rates, though it would soon cover the face, so such growth may be false. MoF3 or MoF4 leaves as fast as its vapour pressure in the model allows at 100 to 150 °C in rev-vdW-DF2; 200 to 325 and 475 °C in r²SCAN+rVV10; 150 to 250 °C in optB88-vdW. That rate is an upper bound, and the pressure can be several powers of ten off, so any etching, onset or end of growth there is unsure.", "rev-vdW-DF2": 698.0, "optB88-vdW": 698.0}, {"member": "MoF6", "note": "None up to 923 K in rev-vdW-DF2, r²SCAN+rVV10, optB88-vdW and RPBE. Near or below the simulated amounts of F*, DFT's layers rebuild the face or react, so their saturation is unsure, and a real face may go on reacting."}, {"member": "MoH2Cp2", "note": "No temperature can be given in rev-vdW-DF2, r²SCAN+rVV10, optB88-vdW and RPBE. As the precursor lands, a ligand already lets go of much of its hold on the metal, so its binding includes that, and its first barriers aren't those of the whole molecule. Whether a search finds such a form is partly chance, and can make similar precursors' binding differ by over 2 eV. The precursor's carbon has no sink in the model's main runs, so any that stays shuts the face, and limits the growth by assumption. A lack of deposition by the precursor alone, or a window's upper end, is therefore no sign that it's stable. In the other limit, if its carbon can also become graphite with no barrier, which may be too easy, the precursor alone first goes on depositing at 575 °C in rev-vdW-DF2. Only bare C atoms and chains become graphite, so any other fragments can jam the face, and delay that by over 100 K."}, {"member": "MoI4", "note": "Any metal from the precursor by itself grows at this compound face's rates, though it would soon cover the face, so such growth may be false. MoI3 leaves as fast as its vapour pressure in the model allows at 400 to 475 °C in rev-vdW-DF2; 425 to 575 °C in r²SCAN+rVV10; 425 to 500 °C in optB88-vdW. That rate is an upper bound, and the pressure can be several powers of ten off, so any etching, onset or end of growth there is unsure. In rev-vdW-DF2 MoI4's dose is over 10,000 times its vapour pressure at 50 to 75 °C, so it would probably just condense there. The model doesn't let it, so any growth there may be false.", "rev-vdW-DF2": 648.0, "r²SCAN+rVV10": 748.0, "optB88-vdW": 648.0, "RPBE": 573.0}, {"member": "MoO2Br2", "note": "None up to 923 K in rev-vdW-DF2, r²SCAN+rVV10, optB88-vdW and RPBE. MoO2Br or SiO leaves as fast as its vapour pressure in the model allows at 550 to 575 °C in rev-vdW-DF2; 500 and 575 °C in optB88-vdW; 425 °C in RPBE. That rate is an upper bound, and the pressure can be several powers of ten off, so any etching, onset or end of growth there is unsure."}, {"member": "MoO2Cl2", "note": "None up to 923 K in rev-vdW-DF2, r²SCAN+rVV10, optB88-vdW and RPBE. SiO leaves as fast as its vapour pressure in the model allows at 550 °C in rev-vdW-DF2; 425 °C in RPBE. That rate is an upper bound, and the pressure can be several powers of ten off, so any etching, onset or end of growth there is unsure."}, {"member": "MoOCl4", "note": "None up to 923 K in rev-vdW-DF2, r²SCAN+rVV10, optB88-vdW and RPBE."}], "agreement": {"margin": 25.0, "all methods but RPBE": {"on_each_member's_sign": {"agree": 5, "disagree": 0}, "on_each_pair's_order": {"agree": 9, "disagree": 0, "too_close_to_tell": 1}}, "all methods": {"on_each_member's_sign": {"agree": 5, "disagree": 0}, "on_each_pair's_order": {"agree": 9, "disagree": 0, "too_close_to_tell": 1}}, "rev-vdW-DF2 against optB88-vdW": {"on_each_member's_sign": {"agree": 5, "disagree": 0}, "on_each_pair's_order": {"agree": 9, "disagree": 0, "too_close_to_tell": 1}, "mean_difference": 5.0, "mean_absolute_difference_as_percent_of_the_mean_size": 0.8, "mean_absolute_difference_in_changes_between_members_as_percent_of_their_mean_size": 5.9}, "r²SCAN+rVV10 against optB88-vdW": {"on_each_member's_sign": {"agree": 3, "disagree": 0}, "on_each_pair's_order": {"agree": 2, "disagree": 0, "too_close_to_tell": 1}, "mean_difference": 58.3, "mean_absolute_difference_as_percent_of_the_mean_size": 10.8, "mean_absolute_difference_in_changes_between_members_as_percent_of_their_mean_size": 42.9}, "RPBE against optB88-vdW": {"on_each_member's_sign": {"agree": 2, "disagree": 0}, "on_each_pair's_order": {"agree": 1, "disagree": 0}, "mean_difference": -112.0, "mean_absolute_difference_as_percent_of_the_mean_size": 15.6, "mean_absolute_difference_in_changes_between_members_as_percent_of_their_mean_size": 50.0}}}, {"quantity": "the lowest temperature at which one dose of the precursor by itself leaves a C atom a nm² in broken ligands, in K", "methods_and_checks": ["Our own mean-field simulations of thermal ALD on one face of the film, every 25 °C from 50 to 650 °C, with rate constants from plane-wave DFT: rev-vdW-DF2's structures and vibrations, and each functional's single points. Doses are 10 Pa of the precursor for 2 s and 100 Pa of each co-reactant for 10 s. optB88-vdW is close kin to rev-vdW-DF2, and RPBE has no dispersion, which can give a molecule a false barrier to landing. The model has only the film's own surface and buries free carbon only where a quantity says so, so it can miss the decomposition that ends a real window. It assumes that by-products never return, so that an uphill cycle can run, that a dose of Si or B limits itself, and that just one layer of a compound film can react in a cycle, and mixes freely. It also assumes that H and a co-reactant's own species don't crowd the precursor's, though in DFT's layers they do. Many windows rest on that, so a note gives rev-vdW-DF2's value with shared crowding where it differs. Each cycle has its own list of steps, whose choice can change a carbon-bearing precursor's growth hundreds of times, and decide whether there is any. A full layer can jam, since a step's products need their whole size in it, which can give a false lack of growth. Growth can be very sensitive to those sizes: making one residue 7% smaller cut one cycle's a hundredfold, and giving fragments that differ only in H their own sizes, in place of one, moved some onsets by over 200 K, in several functionals alike. Growth counts as the film's where it's near its composition, the precursor doesn't go on depositing with its residues, and no one foreign solid stays favoured, with over one atom a nm² of its foreign elements on the face, through all the doses (in unlimited growth, the precursor's) of the last cycle, or of most of the last ones where they swing. One usually is after some dose, so a real film may be impure. Growth doesn't count as self-limited where a longer dose of the precursor, or of a co-reactant with Al or Zn, was found to raise the deposit steeply, to several layers. All four functionals put every checked deposition from a halide, a carbonyl or RuO4 too far uphill, by about half of its enthalpy's mean size, so a lack of growth, or etching, may be false even where they agree. This model missed our pass mark against published processes (70% of each outcome right, and temperatures within 50 K, better than guessing their median and 75% in order). So did an earlier version, whose cases guided its changes. It ran at its own doses, on flat faces, and is fitted to no case, but wasn't built blind to any. Growth counted, self-limited or not, at any temperature that the paper tried, unless one foreign solid stayed favoured. The figures are rev-vdW-DF2's. Its new cases are too few for a pass. Of 6 processes that grew the metal, it grew it in 3, but all of those are just old cases with one more dose. In 6 that grew an oxide or a nitride, it grew no metal, but nothing else either. For 7 precursors, its temperatures of decomposition were a mean 219 K from the published ones (42% of the absolute temperature; +162 K with its sign), or 120 K (23%; +40 K) if their carbon can become graphite, against 85 K for guessing their median. Many of the published ones are only upper bounds, and one is disputed. On the old cases, which are no test of the changes, it grew the metal in 19 of the 24 that did (RPBE in 4, and rev-vdW-DF2 in 2 if every adsorbate crowds every other), and wrongly in 3 of the 11 that didn't. It was off by 78 K (16%; +58 K) in 18 lowest reported temperatures of growth, against 47 K for guessing, and by 267 K (50%; +255 K) in 8 of decomposition, or 126 K (24%; +37 K) with graphite, against 86 K. Temperatures outside 50 to 650 °C count as those ends, and without graphite 9 of the 15 precursors didn't decompose below 650 °C. Most of the processes that grew the metal burn the ligands of Ru, Rh or Ir, and none confirms the model's growth from a chloride, or of a silicide or an aluminide. The model also missed our pass mark on published processes for Co, Cu, Ni, Pt, W and four nitrides, with no silicide or aluminide among them. They were listed beforehand, but the model was then changed after runs on closely related cycles, and a few weren't calculated. In rev-vdW-DF2 it grew the metal in 13 of 15 that did (7 if every adsorbate crowds every other, and 4 in RPBE), though two of those were only a Cu precursor's own decomposition. The count stayed at 13 until more of nitrogen's steps were added, which made it 14, but that came after these results had been seen, so the gain is no test. It grew the metal in just 2 of 12 more that had been set aside as poorer tests. It grew a conducting nitride in 2 of 10 that did, and only from 450 °C. Of 28 that gave an oxide, another nitride or nothing, it wrongly grew the conductor in 11 (4 with that crowding), and nothing in 14. With O₂ or O₃ as the only co-reactant, all 12 processes of Co, Cu, Ni and W really gave oxides, but it gave the metal in 7. It was off by a mean 122 K (23% of the absolute temperature; +89 K with its sign) in 11 lowest reported temperatures of growth, most of all on the nitrides, against 79 K for guessing their median. In 11 temperatures of decomposition, many only bounds and none on Cu or Ni, it was off by 264 K (51%; +264 K), or 135 K (26%; +84 K) with graphite, against 66 K. Those figures count as 650 °C the 2 that didn't grow below that, and the 7 that didn't decompose (1 with graphite)."], "members": [{"member": "Mo((CH3)3CN)2(N(CH3)2)2", "note": "None up to 923 K in RPBE. Perhaps lower in rev-vdW-DF2, r²SCAN+rVV10 and optB88-vdW. Any metal from the precursor by itself grows at this compound face's rates, though it would soon cover the face, so such growth may be false. The precursor's carbon has no sink in the model's main runs, so any that stays shuts the face, and limits the growth by assumption. A lack of deposition by the precursor alone, or a window's upper end, is therefore no sign that it's stable. In the other limit, if its carbon can also become graphite with no barrier, which may be too easy, the precursor alone first goes on depositing at 400 °C in rev-vdW-DF2. Only bare C atoms and chains become graphite, so any other fragments can jam the face, and delay that by over 100 K. Near or below the simulated amounts of N*, DFT's layers rebuild the face or react, so their saturation is unsure, and a real face may go on reacting.", "rev-vdW-DF2": 323.0, "r²SCAN+rVV10": 323.0, "optB88-vdW": 323.0}, {"member": "Mo(C6H6)2", "note": "None up to 923 K in RPBE. Perhaps lower in rev-vdW-DF2, r²SCAN+rVV10 and optB88-vdW. The precursor's carbon has no sink in the model's main runs, so any that stays shuts the face, and limits the growth by assumption. A lack of deposition by the precursor alone, or a window's upper end, is therefore no sign that it's stable. In the other limit, if its carbon can also become graphite with no barrier, which may be too easy, the precursor alone first goes on depositing at 475 °C in rev-vdW-DF2. Only bare C atoms and chains become graphite, so any other fragments can jam the face, and delay that by over 100 K.", "rev-vdW-DF2": 323.0, "r²SCAN+rVV10": 323.0, "optB88-vdW": 323.0}, {"member": "Mo(CO)6", "note": "None up to 923 K in RPBE. Any metal from the precursor by itself grows at this compound face's rates, though it would soon cover the face, so such growth may be false. The precursor's carbon has no sink in the model's main runs, so any that stays shuts the face, and limits the growth by assumption. A lack of deposition by the precursor alone, or a window's upper end, is therefore no sign that it's stable. In the other limit, if its carbon can also become graphite with no barrier, which may be too easy, the precursor alone first goes on depositing at 225 °C in rev-vdW-DF2. Only bare C atoms and chains become graphite, so any other fragments can jam the face, and delay that by over 100 K.", "rev-vdW-DF2": 748.0, "r²SCAN+rVV10": 748.0, "optB88-vdW": 748.0}, {"member": "Mo(N(CH3)2)4", "note": "None up to 923 K in RPBE. Perhaps lower in rev-vdW-DF2, r²SCAN+rVV10 and optB88-vdW. Any metal from the precursor by itself grows at this compound face's rates, though it would soon cover the face, so such growth may be false. The precursor's carbon has no sink in the model's main runs, so any that stays shuts the face, and limits the growth by assumption. A lack of deposition by the precursor alone, or a window's upper end, is therefore no sign that it's stable. In the other limit, if its carbon can also become graphite with no barrier, which may be too easy, the precursor alone first goes on depositing at 225 °C in rev-vdW-DF2. Only bare C atoms and chains become graphite, so any other fragments can jam the face, and delay that by over 100 K.", "rev-vdW-DF2": 323.0, "r²SCAN+rVV10": 323.0, "optB88-vdW": 323.0}, {"member": "MoH2Cp2", "note": "Perhaps lower in rev-vdW-DF2, r²SCAN+rVV10, optB88-vdW and RPBE. As the precursor lands, a ligand already lets go of much of its hold on the metal, so its binding includes that, and its first barriers aren't those of the whole molecule. Whether a search finds such a form is partly chance, and can make similar precursors' binding differ by over 2 eV. The precursor's carbon has no sink in the model's main runs, so any that stays shuts the face, and limits the growth by assumption. A lack of deposition by the precursor alone, or a window's upper end, is therefore no sign that it's stable. In the other limit, if its carbon can also become graphite with no barrier, which may be too easy, the precursor alone first goes on depositing at 575 °C in rev-vdW-DF2. Only bare C atoms and chains become graphite, so any other fragments can jam the face, and delay that by over 100 K.", "rev-vdW-DF2": 323.0, "r²SCAN+rVV10": 323.0, "optB88-vdW": 323.0, "RPBE": 323.0}], "agreement": {"margin": 25.0, "all methods but RPBE": {"on_each_member's_sign": {"agree": 5, "disagree": 0}, "on_each_pair's_order": {"agree": 4, "disagree": 0, "too_close_to_tell": 6}}, "all methods": {"on_each_member's_sign": {"agree": 5, "disagree": 0}, "on_each_pair's_order": {"agree": 4, "disagree": 0, "too_close_to_tell": 6}}, "r²SCAN+rVV10 against rev-vdW-DF2": {"on_each_member's_sign": {"agree": 5, "disagree": 0}, "on_each_pair's_order": {"agree": 4, "disagree": 0, "too_close_to_tell": 6}, "mean_difference": 0.0, "mean_absolute_difference_as_percent_of_the_mean_size": 0.0, "mean_absolute_difference_in_changes_between_members_as_percent_of_their_mean_size": 0.0}, "optB88-vdW against rev-vdW-DF2": {"on_each_member's_sign": {"agree": 5, "disagree": 0}, "on_each_pair's_order": {"agree": 4, "disagree": 0, "too_close_to_tell": 6}, "mean_difference": 0.0, "mean_absolute_difference_as_percent_of_the_mean_size": 0.0, "mean_absolute_difference_in_changes_between_members_as_percent_of_their_mean_size": 0.0}}}, {"quantity": "the lowest temperature at which the precursor by itself goes on depositing if its carbon can also become graphite with no barrier, in K", "methods_and_checks": ["Our own mean-field simulations of thermal ALD on one face of the film, every 25 °C from 50 to 650 °C, with rate constants from plane-wave DFT: rev-vdW-DF2's structures and vibrations, and each functional's single points. Doses are 10 Pa of the precursor for 2 s and 100 Pa of each co-reactant for 10 s. optB88-vdW is close kin to rev-vdW-DF2, and RPBE has no dispersion, which can give a molecule a false barrier to landing. The model has only the film's own surface and buries free carbon only where a quantity says so, so it can miss the decomposition that ends a real window. It assumes that by-products never return, so that an uphill cycle can run, that a dose of Si or B limits itself, and that just one layer of a compound film can react in a cycle, and mixes freely. It also assumes that H and a co-reactant's own species don't crowd the precursor's, though in DFT's layers they do. Many windows rest on that, so a note gives rev-vdW-DF2's value with shared crowding where it differs. Each cycle has its own list of steps, whose choice can change a carbon-bearing precursor's growth hundreds of times, and decide whether there is any. A full layer can jam, since a step's products need their whole size in it, which can give a false lack of growth. Growth can be very sensitive to those sizes: making one residue 7% smaller cut one cycle's a hundredfold, and giving fragments that differ only in H their own sizes, in place of one, moved some onsets by over 200 K, in several functionals alike. Growth counts as the film's where it's near its composition, the precursor doesn't go on depositing with its residues, and no one foreign solid stays favoured, with over one atom a nm² of its foreign elements on the face, through all the doses (in unlimited growth, the precursor's) of the last cycle, or of most of the last ones where they swing. One usually is after some dose, so a real film may be impure. Growth doesn't count as self-limited where a longer dose of the precursor, or of a co-reactant with Al or Zn, was found to raise the deposit steeply, to several layers. All four functionals put every checked deposition from a halide, a carbonyl or RuO4 too far uphill, by about half of its enthalpy's mean size, so a lack of growth, or etching, may be false even where they agree. This model missed our pass mark against published processes (70% of each outcome right, and temperatures within 50 K, better than guessing their median and 75% in order). So did an earlier version, whose cases guided its changes. It ran at its own doses, on flat faces, and is fitted to no case, but wasn't built blind to any. Growth counted, self-limited or not, at any temperature that the paper tried, unless one foreign solid stayed favoured. The figures are rev-vdW-DF2's. Its new cases are too few for a pass. Of 6 processes that grew the metal, it grew it in 3, but all of those are just old cases with one more dose. In 6 that grew an oxide or a nitride, it grew no metal, but nothing else either. For 7 precursors, its temperatures of decomposition were a mean 219 K from the published ones (42% of the absolute temperature; +162 K with its sign), or 120 K (23%; +40 K) if their carbon can become graphite, against 85 K for guessing their median. Many of the published ones are only upper bounds, and one is disputed. On the old cases, which are no test of the changes, it grew the metal in 19 of the 24 that did (RPBE in 4, and rev-vdW-DF2 in 2 if every adsorbate crowds every other), and wrongly in 3 of the 11 that didn't. It was off by 78 K (16%; +58 K) in 18 lowest reported temperatures of growth, against 47 K for guessing, and by 267 K (50%; +255 K) in 8 of decomposition, or 126 K (24%; +37 K) with graphite, against 86 K. Temperatures outside 50 to 650 °C count as those ends, and without graphite 9 of the 15 precursors didn't decompose below 650 °C. Most of the processes that grew the metal burn the ligands of Ru, Rh or Ir, and none confirms the model's growth from a chloride, or of a silicide or an aluminide. The model also missed our pass mark on published processes for Co, Cu, Ni, Pt, W and four nitrides, with no silicide or aluminide among them. They were listed beforehand, but the model was then changed after runs on closely related cycles, and a few weren't calculated. In rev-vdW-DF2 it grew the metal in 13 of 15 that did (7 if every adsorbate crowds every other, and 4 in RPBE), though two of those were only a Cu precursor's own decomposition. The count stayed at 13 until more of nitrogen's steps were added, which made it 14, but that came after these results had been seen, so the gain is no test. It grew the metal in just 2 of 12 more that had been set aside as poorer tests. It grew a conducting nitride in 2 of 10 that did, and only from 450 °C. Of 28 that gave an oxide, another nitride or nothing, it wrongly grew the conductor in 11 (4 with that crowding), and nothing in 14. With O₂ or O₃ as the only co-reactant, all 12 processes of Co, Cu, Ni and W really gave oxides, but it gave the metal in 7. It was off by a mean 122 K (23% of the absolute temperature; +89 K with its sign) in 11 lowest reported temperatures of growth, most of all on the nitrides, against 79 K for guessing their median. In 11 temperatures of decomposition, many only bounds and none on Cu or Ni, it was off by 264 K (51%; +264 K), or 135 K (26%; +84 K) with graphite, against 66 K. Those figures count as 650 °C the 2 that didn't grow below that, and the 7 that didn't decompose (1 with graphite)."], "members": [{"member": "Mo((CH3)3CN)2(N(CH3)2)2", "note": "No temperature can be given in RPBE. Any metal from the precursor by itself grows at this compound face's rates, though it would soon cover the face, so such growth may be false. The precursor's carbon has no sink in the model's main runs, so any that stays shuts the face, and limits the growth by assumption. A lack of deposition by the precursor alone, or a window's upper end, is therefore no sign that it's stable. In the other limit, if its carbon can also become graphite with no barrier, which may be too easy, the precursor alone first goes on depositing at 400 °C in rev-vdW-DF2. Only bare C atoms and chains become graphite, so any other fragments can jam the face, and delay that by over 100 K. Near or below the simulated amounts of N*, DFT's layers rebuild the face or react, so their saturation is unsure, and a real face may go on reacting.", "rev-vdW-DF2": 673.0, "r²SCAN+rVV10": 873.0, "optB88-vdW": 673.0}, {"member": "Mo(C6H6)2", "note": "No temperature can be given in RPBE. With shared crowding, 723 K. The precursor's carbon has no sink in the model's main runs, so any that stays shuts the face, and limits the growth by assumption. A lack of deposition by the precursor alone, or a window's upper end, is therefore no sign that it's stable. In the other limit, if its carbon can also become graphite with no barrier, which may be too easy, the precursor alone first goes on depositing at 475 °C in rev-vdW-DF2. Only bare C atoms and chains become graphite, so any other fragments can jam the face, and delay that by over 100 K.", "rev-vdW-DF2": 748.0, "r²SCAN+rVV10": 823.0, "optB88-vdW": 748.0}, {"member": "Mo(CO)6", "note": "No temperature can be given in RPBE. Any metal from the precursor by itself grows at this compound face's rates, though it would soon cover the face, so such growth may be false. The precursor's carbon has no sink in the model's main runs, so any that stays shuts the face, and limits the growth by assumption. A lack of deposition by the precursor alone, or a window's upper end, is therefore no sign that it's stable. In the other limit, if its carbon can also become graphite with no barrier, which may be too easy, the precursor alone first goes on depositing at 225 °C in rev-vdW-DF2. Only bare C atoms and chains become graphite, so any other fragments can jam the face, and delay that by over 100 K.", "rev-vdW-DF2": 498.0, "r²SCAN+rVV10": 523.0, "optB88-vdW": 498.0}, {"member": "Mo(N(CH3)2)4", "note": "No temperature can be given in RPBE. Any metal from the precursor by itself grows at this compound face's rates, though it would soon cover the face, so such growth may be false. The precursor's carbon has no sink in the model's main runs, so any that stays shuts the face, and limits the growth by assumption. A lack of deposition by the precursor alone, or a window's upper end, is therefore no sign that it's stable. In the other limit, if its carbon can also become graphite with no barrier, which may be too easy, the precursor alone first goes on depositing at 225 °C in rev-vdW-DF2. Only bare C atoms and chains become graphite, so any other fragments can jam the face, and delay that by over 100 K.", "rev-vdW-DF2": 498.0, "r²SCAN+rVV10": 523.0, "optB88-vdW": 473.0}, {"member": "MoH2Cp2", "note": "No temperature can be given in r²SCAN+rVV10. As the precursor lands, a ligand already lets go of much of its hold on the metal, so its binding includes that, and its first barriers aren't those of the whole molecule. Whether a search finds such a form is partly chance, and can make similar precursors' binding differ by over 2 eV. The precursor's carbon has no sink in the model's main runs, so any that stays shuts the face, and limits the growth by assumption. A lack of deposition by the precursor alone, or a window's upper end, is therefore no sign that it's stable. In the other limit, if its carbon can also become graphite with no barrier, which may be too easy, the precursor alone first goes on depositing at 575 °C in rev-vdW-DF2. Only bare C atoms and chains become graphite, so any other fragments can jam the face, and delay that by over 100 K.", "rev-vdW-DF2": 848.0, "optB88-vdW": 873.0, "RPBE": 823.0}], "agreement": {"margin": 25.0, "all methods but RPBE": {"on_each_member's_sign": {"agree": 5, "disagree": 0}, "on_each_pair's_order": {"agree": 8, "disagree": 1, "too_close_to_tell": 1}}, "all methods": {"on_each_member's_sign": {"agree": 5, "disagree": 0}, "on_each_pair's_order": {"agree": 8, "disagree": 1, "too_close_to_tell": 1}}, "optB88-vdW against rev-vdW-DF2": {"on_each_member's_sign": {"agree": 5, "disagree": 0}, "on_each_pair's_order": {"agree": 9, "disagree": 0, "too_close_to_tell": 1}, "mean_difference": 0.0, "mean_absolute_difference_as_percent_of_the_mean_size": 1.5, "mean_absolute_difference_in_changes_between_members_as_percent_of_their_mean_size": 10.5}, "r²SCAN+rVV10 against rev-vdW-DF2": {"on_each_member's_sign": {"agree": 4, "disagree": 0}, "on_each_pair's_order": {"agree": 4, "disagree": 1, "too_close_to_tell": 1}, "mean_difference": 81.2, "mean_absolute_difference_as_percent_of_the_mean_size": 13.4, "mean_absolute_difference_in_changes_between_members_as_percent_of_their_mean_size": 62.2}}}, {"quantity": "the width of the film's window of self-limited growth up to 400 °C, in K (25 for each temperature in it)", "methods_and_checks": ["Our own mean-field simulations of thermal ALD on one face of the film, every 25 °C from 50 to 650 °C, with rate constants from plane-wave DFT: rev-vdW-DF2's structures and vibrations, and each functional's single points. Doses are 10 Pa of the precursor for 2 s and 100 Pa of each co-reactant for 10 s. optB88-vdW is close kin to rev-vdW-DF2, and RPBE has no dispersion, which can give a molecule a false barrier to landing. The model has only the film's own surface and buries free carbon only where a quantity says so, so it can miss the decomposition that ends a real window. It assumes that by-products never return, so that an uphill cycle can run, that a dose of Si or B limits itself, and that just one layer of a compound film can react in a cycle, and mixes freely. It also assumes that H and a co-reactant's own species don't crowd the precursor's, though in DFT's layers they do. Many windows rest on that, so a note gives rev-vdW-DF2's value with shared crowding where it differs. Each cycle has its own list of steps, whose choice can change a carbon-bearing precursor's growth hundreds of times, and decide whether there is any. A full layer can jam, since a step's products need their whole size in it, which can give a false lack of growth. Growth can be very sensitive to those sizes: making one residue 7% smaller cut one cycle's a hundredfold, and giving fragments that differ only in H their own sizes, in place of one, moved some onsets by over 200 K, in several functionals alike. Growth counts as the film's where it's near its composition, the precursor doesn't go on depositing with its residues, and no one foreign solid stays favoured, with over one atom a nm² of its foreign elements on the face, through all the doses (in unlimited growth, the precursor's) of the last cycle, or of most of the last ones where they swing. One usually is after some dose, so a real film may be impure. Growth doesn't count as self-limited where a longer dose of the precursor, or of a co-reactant with Al or Zn, was found to raise the deposit steeply, to several layers. All four functionals put every checked deposition from a halide, a carbonyl or RuO4 too far uphill, by about half of its enthalpy's mean size, so a lack of growth, or etching, may be false even where they agree. This model missed our pass mark against published processes (70% of each outcome right, and temperatures within 50 K, better than guessing their median and 75% in order). So did an earlier version, whose cases guided its changes. It ran at its own doses, on flat faces, and is fitted to no case, but wasn't built blind to any. Growth counted, self-limited or not, at any temperature that the paper tried, unless one foreign solid stayed favoured. The figures are rev-vdW-DF2's. Its new cases are too few for a pass. Of 6 processes that grew the metal, it grew it in 3, but all of those are just old cases with one more dose. In 6 that grew an oxide or a nitride, it grew no metal, but nothing else either. For 7 precursors, its temperatures of decomposition were a mean 219 K from the published ones (42% of the absolute temperature; +162 K with its sign), or 120 K (23%; +40 K) if their carbon can become graphite, against 85 K for guessing their median. Many of the published ones are only upper bounds, and one is disputed. On the old cases, which are no test of the changes, it grew the metal in 19 of the 24 that did (RPBE in 4, and rev-vdW-DF2 in 2 if every adsorbate crowds every other), and wrongly in 3 of the 11 that didn't. It was off by 78 K (16%; +58 K) in 18 lowest reported temperatures of growth, against 47 K for guessing, and by 267 K (50%; +255 K) in 8 of decomposition, or 126 K (24%; +37 K) with graphite, against 86 K. Temperatures outside 50 to 650 °C count as those ends, and without graphite 9 of the 15 precursors didn't decompose below 650 °C. Most of the processes that grew the metal burn the ligands of Ru, Rh or Ir, and none confirms the model's growth from a chloride, or of a silicide or an aluminide. The model also missed our pass mark on published processes for Co, Cu, Ni, Pt, W and four nitrides, with no silicide or aluminide among them. They were listed beforehand, but the model was then changed after runs on closely related cycles, and a few weren't calculated. In rev-vdW-DF2 it grew the metal in 13 of 15 that did (7 if every adsorbate crowds every other, and 4 in RPBE), though two of those were only a Cu precursor's own decomposition. The count stayed at 13 until more of nitrogen's steps were added, which made it 14, but that came after these results had been seen, so the gain is no test. It grew the metal in just 2 of 12 more that had been set aside as poorer tests. It grew a conducting nitride in 2 of 10 that did, and only from 450 °C. Of 28 that gave an oxide, another nitride or nothing, it wrongly grew the conductor in 11 (4 with that crowding), and nothing in 14. With O₂ or O₃ as the only co-reactant, all 12 processes of Co, Cu, Ni and W really gave oxides, but it gave the metal in 7. It was off by a mean 122 K (23% of the absolute temperature; +89 K with its sign) in 11 lowest reported temperatures of growth, most of all on the nitrides, against 79 K for guessing their median. In 11 temperatures of decomposition, many only bounds and none on Cu or Ni, it was off by 264 K (51%; +264 K), or 135 K (26%; +84 K) with graphite, against 66 K. Those figures count as 650 °C the 2 that didn't grow below that, and the 7 that didn't decompose (1 with graphite)."], "members": [{"member": "Mo((CH3)3CN)2(N(CH3)2)2", "note": "Any metal from the precursor by itself grows at this compound face's rates, though it would soon cover the face, so such growth may be false. The precursor's carbon has no sink in the model's main runs, so any that stays shuts the face, and limits the growth by assumption. A lack of deposition by the precursor alone, or a window's upper end, is therefore no sign that it's stable. In the other limit, if its carbon can also become graphite with no barrier, which may be too easy, the precursor alone first goes on depositing at 400 °C in rev-vdW-DF2. Only bare C atoms and chains become graphite, so any other fragments can jam the face, and delay that by over 100 K. Up to 400 °C the film is etched as MoCl4 in only some functionals (400 °C in RPBE), so that may be their error. Near or below the simulated amounts of N*, DFT's layers rebuild the face or react, so their saturation is unsure, and a real face may go on reacting.", "rev-vdW-DF2": 0.0, "r²SCAN+rVV10": 0.0, "optB88-vdW": 0.0, "RPBE": 0.0}, {"member": "Mo(C6H6)2", "note": "The precursor's carbon has no sink in the model's main runs, so any that stays shuts the face, and limits the growth by assumption. A lack of deposition by the precursor alone, or a window's upper end, is therefore no sign that it's stable. In the other limit, if its carbon can also become graphite with no barrier, which may be too easy, the precursor alone first goes on depositing at 475 °C in rev-vdW-DF2. Only bare C atoms and chains become graphite, so any other fragments can jam the face, and delay that by over 100 K. Up to 400 °C the film is etched as MoCl4 in only some functionals (400 °C in RPBE), so that may be their error.", "rev-vdW-DF2": 0.0, "r²SCAN+rVV10": 25.0, "optB88-vdW": 25.0, "RPBE": 0.0}, {"member": "Mo(CO)6", "note": "Any metal from the precursor by itself grows at this compound face's rates, though it would soon cover the face, so such growth may be false. The precursor's carbon has no sink in the model's main runs, so any that stays shuts the face, and limits the growth by assumption. A lack of deposition by the precursor alone, or a window's upper end, is therefore no sign that it's stable. In the other limit, if its carbon can also become graphite with no barrier, which may be too easy, the precursor alone first goes on depositing at 225 °C in rev-vdW-DF2. Only bare C atoms and chains become graphite, so any other fragments can jam the face, and delay that by over 100 K. Up to 400 °C the film is etched as MoCl4 in only some functionals (400 °C in RPBE), so that may be their error.", "rev-vdW-DF2": 0.0, "r²SCAN+rVV10": 0.0, "optB88-vdW": 0.0, "RPBE": 0.0}, {"member": "Mo(N(CH3)2)4", "note": "Any metal from the precursor by itself grows at this compound face's rates, though it would soon cover the face, so such growth may be false. The precursor's carbon has no sink in the model's main runs, so any that stays shuts the face, and limits the growth by assumption. A lack of deposition by the precursor alone, or a window's upper end, is therefore no sign that it's stable. In the other limit, if its carbon can also become graphite with no barrier, which may be too easy, the precursor alone first goes on depositing at 225 °C in rev-vdW-DF2. Only bare C atoms and chains become graphite, so any other fragments can jam the face, and delay that by over 100 K. Growth counts as self-limited at 525 to 575 °C in rev-vdW-DF2; 525 to 625 °C in r²SCAN+rVV10; 475 to 525 °C in optB88-vdW, though it's unlimited at a lower temperature. Only thresholds tell the two apart, so it may still rise in step with the dose. Up to 400 °C the film is etched as MoCl4 in only some functionals (400 °C in RPBE), so that may be their error.", "rev-vdW-DF2": 0.0, "r²SCAN+rVV10": 0.0, "optB88-vdW": 0.0, "RPBE": 0.0}, {"member": "Mo(PF3)6", "note": "Up to 400 °C the film is etched as MoCl4 in only some functionals (400 °C in RPBE), so that may be their error.", "rev-vdW-DF2": 0.0, "r²SCAN+rVV10": 0.0, "optB88-vdW": 0.0, "RPBE": 0.0}, {"member": "MoBr4", "note": "Any metal from the precursor by itself grows at this compound face's rates, though it would soon cover the face, so such growth may be false. MoBr3 leaves as fast as its vapour pressure in the model allows at 400 °C in r²SCAN+rVV10. That rate is an upper bound, and the pressure can be several powers of ten off, so any etching, onset or end of growth there is unsure.", "rev-vdW-DF2": 0.0, "r²SCAN+rVV10": 0.0, "optB88-vdW": 0.0, "RPBE": 0.0}, {"member": "MoCl4", "rev-vdW-DF2": 0.0, "r²SCAN+rVV10": 0.0, "optB88-vdW": 0.0, "RPBE": 0.0}, {"member": "MoCl5", "note": "Up to 400 °C the film is etched as MoCl4 in only some functionals (350 to 400 °C in RPBE), so that may be their error. In rev-vdW-DF2 at 200 °C a dose converts or removes nearly all of the main solid in the one layer within reach, so with a deeper reach it might go on.", "rev-vdW-DF2": 0.0, "r²SCAN+rVV10": 0.0, "optB88-vdW": 0.0, "RPBE": 0.0}, {"member": "MoF5", "note": "Any metal from the precursor by itself grows at this compound face's rates, though it would soon cover the face, so such growth may be false. MoF3 or MoF4 leaves as fast as its vapour pressure in the model allows at 100 to 150 °C in rev-vdW-DF2; 200 to 325 and 475 °C in r²SCAN+rVV10; 150 to 250 °C in optB88-vdW. That rate is an upper bound, and the pressure can be several powers of ten off, so any etching, onset or end of growth there is unsure. At 175 to 200 °C in rev-vdW-DF2 the cycles don't settle, but swing, and their mean is given. Such swings need the model's uniform layer, and may not be real. Up to 400 °C the film is etched as MoCl4 in only some functionals (350 to 400 °C in RPBE), so that may be their error.", "rev-vdW-DF2": 0.0, "r²SCAN+rVV10": 0.0, "optB88-vdW": 0.0, "RPBE": 0.0}, {"member": "MoF6", "note": "Up to 400 °C the film is etched as MoCl4 in only some functionals (350 to 400 °C in RPBE), so that may be their error. Near or below the simulated amounts of F*, DFT's layers rebuild the face or react, so their saturation is unsure, and a real face may go on reacting.", "rev-vdW-DF2": 0.0, "r²SCAN+rVV10": 0.0, "optB88-vdW": 0.0, "RPBE": 0.0}, {"member": "MoH2Cp2", "note": "As the precursor lands, a ligand already lets go of much of its hold on the metal, so its binding includes that, and its first barriers aren't those of the whole molecule. Whether a search finds such a form is partly chance, and can make similar precursors' binding differ by over 2 eV. The precursor's carbon has no sink in the model's main runs, so any that stays shuts the face, and limits the growth by assumption. A lack of deposition by the precursor alone, or a window's upper end, is therefore no sign that it's stable. In the other limit, if its carbon can also become graphite with no barrier, which may be too easy, the precursor alone first goes on depositing at 575 °C in rev-vdW-DF2. Only bare C atoms and chains become graphite, so any other fragments can jam the face, and delay that by over 100 K. Up to 400 °C the film is etched as MoCl4 in only some functionals (400 °C in RPBE), so that may be their error.", "rev-vdW-DF2": 0.0, "r²SCAN+rVV10": 0.0, "optB88-vdW": 0.0, "RPBE": 0.0}, {"member": "MoI4", "note": "Any metal from the precursor by itself grows at this compound face's rates, though it would soon cover the face, so such growth may be false. MoI3 leaves as fast as its vapour pressure in the model allows at 400 to 475 °C in rev-vdW-DF2; 425 to 575 °C in r²SCAN+rVV10; 425 to 500 °C in optB88-vdW. That rate is an upper bound, and the pressure can be several powers of ten off, so any etching, onset or end of growth there is unsure. In rev-vdW-DF2 MoI4's dose is over 10,000 times its vapour pressure at 50 to 75 °C, so it would probably just condense there. The model doesn't let it, so any growth there may be false. At 125 and 175 °C in rev-vdW-DF2; 125 °C in optB88-vdW the cycles don't settle, but swing, and their mean is given. Such swings need the model's uniform layer, and may not be real.", "rev-vdW-DF2": 0.0, "r²SCAN+rVV10": 0.0, "optB88-vdW": 0.0, "RPBE": 0.0}, {"member": "MoO2Br2", "note": "MoO2Br or MoOBr2 or MoOBr3 or SiO leaves as fast as its vapour pressure in the model allows at 550 to 650 °C in rev-vdW-DF2; 375 °C in r²SCAN+rVV10; 75, 500 and 550 to 650 °C in optB88-vdW; 425 to 525 °C in RPBE. That rate is an upper bound, and the pressure can be several powers of ten off, so any etching, onset or end of growth there is unsure. Up to 400 °C the film is etched as MoO2Cl2 in only some functionals (350 to 400 °C in RPBE), so that may be their error.", "rev-vdW-DF2": 0.0, "r²SCAN+rVV10": 0.0, "optB88-vdW": 0.0, "RPBE": 0.0}, {"member": "MoO2Cl2", "note": "SiO leaves as fast as its vapour pressure in the model allows at 550 to 650 °C in rev-vdW-DF2; 575 to 650 °C in optB88-vdW; 425 to 525 °C in RPBE. That rate is an upper bound, and the pressure can be several powers of ten off, so any etching, onset or end of growth there is unsure.", "rev-vdW-DF2": 0.0, "r²SCAN+rVV10": 0.0, "optB88-vdW": 0.0, "RPBE": 0.0}, {"member": "MoOCl4", "note": "Up to 400 °C the film is etched as MoOCl3 in only some functionals (300 to 400 °C in RPBE), so that may be their error.", "rev-vdW-DF2": 0.0, "r²SCAN+rVV10": 0.0, "optB88-vdW": 0.0, "RPBE": 0.0}], "agreement": {"margin": 25.0, "all methods but RPBE": {"on_each_member's_sign": {"agree": 0, "disagree": 0, "too_close_to_tell": 15}, "on_each_pair's_order": {"agree": 0, "disagree": 0, "too_close_to_tell": 105}}, "all methods": {"on_each_member's_sign": {"agree": 0, "disagree": 0, "too_close_to_tell": 15}, "on_each_pair's_order": {"agree": 0, "disagree": 0, "too_close_to_tell": 105}}, "r²SCAN+rVV10 against rev-vdW-DF2": {"on_each_member's_sign": {"agree": 0, "disagree": 0, "too_close_to_tell": 15}, "on_each_pair's_order": {"agree": 0, "disagree": 0, "too_close_to_tell": 105}, "mean_difference": 1.67, "mean_absolute_difference_as_percent_of_the_mean_size": null, "mean_absolute_difference_in_changes_between_members_as_percent_of_their_mean_size": null}, "optB88-vdW against rev-vdW-DF2": {"on_each_member's_sign": {"agree": 0, "disagree": 0, "too_close_to_tell": 15}, "on_each_pair's_order": {"agree": 0, "disagree": 0, "too_close_to_tell": 105}, "mean_difference": 1.67, "mean_absolute_difference_as_percent_of_the_mean_size": null, "mean_absolute_difference_in_changes_between_members_as_percent_of_their_mean_size": null}, "RPBE against rev-vdW-DF2": {"on_each_member's_sign": {"agree": 0, "disagree": 0, "too_close_to_tell": 15}, "on_each_pair's_order": {"agree": 0, "disagree": 0, "too_close_to_tell": 105}, "mean_difference": 0.0, "mean_absolute_difference_as_percent_of_the_mean_size": null, "mean_absolute_difference_in_changes_between_members_as_percent_of_their_mean_size": null}}}]}